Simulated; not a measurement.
{"material": "Pm-3m LaSn₃(111) on Fm-3m Na₂S(111)", "family": "metals on semiconductors and insulators", "design": {"substrate": "Na2S", "film": "LaSn3", "fit": 1}, "method": "One abrupt interface between two stoichiometric slabs in vacuum, at 0 K, with the film strained to the substrate. Indices are on the axes of each space group's standard setting. Each crystal was relaxed beforehand in r²SCAN+rVV10 in VASP. The learned potential PET-MAD ranked its faces and endings, and with D3 chose the arrangement, and but for magnetic metals and some other magnets set the film's thinning and inner displacements and each slab's far face, which DFT holds as they are. r²SCAN+rVV10 in our DFT code (PAW, 480 eV, dipole correction) relaxed up to 6 Å on each side of the interface, and the same atoms of each slab alone, for up to three pairs of endings. The values are those of the pair with the highest work of separation less the cost of its two cuts, which is the potential's less what the bare slabs gain in DFT. Band edges are those of the unstrained bulk crystals in HSE06, plus any spin–orbit shift from r²SCAN in VASP, lined up by the atoms' potentials in each slab's middle, and followed to the interface along any field there.", "check_against_measurements": {"summary": "The barriers were compared with published measurements on 249 pairs, whatever face was measured and with a pair's two barriers related by its measured gap, and were 0.45 eV off for electrons and 0.53 for holes (root mean square), with the largest misses on wide gaps. Their differences between two substrates under one metal beat predicting none, though for electrons only narrowly without the gaps of over 5 eV, but those between two metals on one substrate didn't: they were 0.44 eV off against 0.38, though 70% of those measured at 0.2 eV or more had the right sign. The works were compared with those of 62 pairs, mostly from liquid drops on ceramics or glass and then raised by 28% (the median by which the solid metals' calculated surface energies exceed their liquids' measured surface tensions), and were 0.76 J/m² too high on average, most of all on nitrides, SiC and diamond, and their differences were worse than predicting none (1.04 against 0.54 J/m²). The dipole is unchecked. Where two metals' barriers were calculated to differ by 0.65 eV or more, the measured difference was typically a third of that, so a ranking of metals is the calculation's, and may not hold in real contacts. The 25 electron barriers that were calculated at 0.6 eV or less, with 1.5 eV or more for holes, were 0.5 eV too low on average. About a fifth of the library was added after this comparison: most of its magnets, ordered alloys and semimetals, every crystal of over 24 atoms, and those with Pr, Nd or a noble gas. Eleven electron barriers with those metals, seven of them Cr's, were then 0.77 eV off, or 0.43 without Cr on BN, which was 2.2 eV too low. Three more were stopped unfinished.", "properties": {"electron barrier": {"bar": "missed, with an error in a change of substrate of 0.63 eV, against a bar of 0.40 and 1.31 for predicting no change", "least_change_taken_as_resolved": "0.65 eV"}, "hole barrier": {"bar": "missed, with an error in a change of substrate of 0.80 eV, against a bar of 0.40 and 1.71 for predicting no change", "least_change_taken_as_resolved": "0.8 eV"}}, "failed": {"a barrier's change between two metals on one substrate": "an error of 0.44 eV, against a bar of 0.40 and 0.38 for predicting no change", "work of separation": "an error in a change of 1.04 J/m², against a bar of 0.45 and 0.54 for predicting no change"}}, "known_limit": "Against measurements of liquid metals on crystals with a gap, this method's works of separation did worse than predicting no change. They are those of ideal, clean faces, and can be many times the measured ones, above all on diamond, SiC and nitrides. Our DFT code often warns that a k-mesh, which is shifted off Γ, lacks the crystal's symmetry. For 107 bulk crystals with that warning, the HSE06 gaps were within 0.1 eV of VASP's. Its effect on the slabs is untested.", "warnings": ["Nothing tests how far the two crystals would react in time, or whether this interface could be grown. Other faces, endings or oxygen contents can give very different values."], "substrate": {"formula": "Na2S", "space_group": "Fm-3m", "lattice_lengths_A": [6.476, 6.476, 6.476], "face": "(111)", "cells_in_the_ending": 1, "outer_planes_before_relaxing": "Na, S at 0.9 Å, Na at 1.9 Å", "on_the_relaxed_bare_face": "each element's outermost atom lies at a depth of 0.0 Å for Na and 0.8 Å for S", "hse06_gap_eV": 3.59, "r2scan_rvv10_gap_without_spin_orbit_coupling_eV": 3.07, "spin_orbit_coupling_included": false, "bare_ionisation_energy_eV": 4.67, "bare_electron_affinity_eV": 1.08}, "film": {"formula": "LaSn3", "space_group": "Pm-3m", "lattice_lengths_A": [4.781, 4.781, 4.781], "face": "(111)", "cells_in_the_ending": 1, "outer_planes_before_relaxing": "LaSn₃, LaSn₃ at 2.8 Å", "on_the_relaxed_bare_face": "each element's outermost atom lies at a depth of 0.0 Å for Sn and 0.2 Å for La", "note": "The lattice lengths are the unstrained crystal's, and the bare levels the strained film's.", "bare_work_function_eV": 3.65}, "fit": "3 cells of LaSn₃(111) on 7 of Na₂S(111), with [1-21] along [2-31], in 127.1 Å² and 165 atoms; the film is strained by +3.5% and +3.5% in the plane and −2.5% along its normal", "values": {"electron_barrier_eV": 1.19, "hole_barrier_eV": 2.4, "work_of_separation_J_per_m2": 0.39, "shortest_distance_across_A": 3.03, "interface_dipole_eV": 1.38}, "standard_errors": {}, "definitions": {"electron_barrier_eV": "The substrate's conduction edge less the Fermi level.", "hole_barrier_eV": "The Fermi level less the substrate's valence edge.", "work_of_separation_J_per_m2": "The energy to part the interface into two relaxed slabs, with the film still strained.", "shortest_distance_across_A": "The shortest distance between an atom of the substrate and one of the film.", "interface_dipole_eV": "How far joining raises the film's levels against the substrate's, from where a common vacuum level puts them."}, "search": ["the learned potential PET-MAD, with D3's dispersion, relaxed 32 placings, and has a work of separation of 0.46 J/m² for this one", "Na₂S ends, before relaxing and in one cell of its face, in Na, S at 0.9 Å, Na at 1.9 Å", "LaSn₃ ends, before relaxing and in one cell of its face, in LaSn₃, LaSn₃ at 2.8 Å"], "other_endings": [], "bonding": "shortest distance across 3.03 Å (La–S, the film's atom first); contacts within 1.17 times their covalent radii and 0.7 Å of both atoms' shortest: La–S 1.6 per nm² at 3.03–3.20 Å, Sn–Na 6.3 per nm² at 3.04–3.47 Å, La–Na 3.1 per nm² at 3.42–3.80 Å", "structure": {"cell_A": [[-2.29, 11.897, 0.0], [-9.158, -7.931, 0.0], [0.0, 0.0, 43.2]], "symbols": "Na S Na Na S Na Na S Na Na S Na Na S Na Na S Na Na S Na Na S Na Na S Na Na S Na Na S Na Na S Na Na S Na Na S Na Na S Na Na S Na Na S Na Na S Na Na S Na Na S Na Na S Na Na S Na Na S Na Na S Na Na S Na Na S Na Na S Na Na S Na Na S Na Na S Na Na S Na Na S Na Na S Na Na S Na Na S Na La Sn Sn Sn La Sn Sn Sn La Sn Sn Sn La Sn Sn Sn La Sn Sn Sn La Sn Sn Sn La Sn Sn Sn La Sn Sn Sn La Sn Sn Sn La Sn Sn Sn La Sn Sn Sn La Sn Sn Sn La Sn Sn Sn La Sn Sn Sn La Sn Sn Sn", "substrate_atoms": 105, "positions_from_the_learned_potential_A": [[-4.57, -2.64, 6.54], [-6.86, -1.32, 7.4], [-9.15, 0.01, 8.37], [-6.87, -1.33, 10.23], [-9.16, -0.0, 11.16], [-4.58, -2.64, 12.09], [-9.16, -0.0, 13.96], [-4.58, -2.64, 14.9], [-6.87, -1.32, 15.83], [-4.58, -2.64, 17.7], [-6.91, -1.32, 18.67], [-9.18, 0.03, 19.63], [-6.94, -1.29, 21.49], [-6.78, -3.92, 22.52], [-4.47, -2.47, 23.02], [-6.86, 1.32, 6.54], [-9.15, 2.65, 7.4], [-11.44, 3.97, 8.37], [-9.16, 2.64, 10.23], [0.0, 0.0, 11.16], [-6.87, 1.32, 12.09], [0.0, 0.0, 13.96], [-6.87, 1.32, 14.9], [-9.16, 2.64, 15.83], [-6.87, 1.32, 17.7], [-9.16, 2.62, 18.62], [-9.14, -7.91, 19.49], [-9.16, 2.66, 21.42], [-9.22, 0.15, 22.73], [-6.72, 1.37, 23.18], [-2.28, 1.32, 6.54], [-4.57, 2.65, 7.4], [-6.86, 3.97, 8.37], [-4.59, 2.64, 10.23], [-6.87, 3.97, 11.16], [-2.29, 1.32, 12.09], [-6.87, 3.97, 13.96], [-2.29, 1.32, 14.9], [-4.58, 2.64, 15.83], [-2.29, 1.32, 17.7], [-4.54, 2.67, 18.62], [-6.87, 3.96, 19.5], [-4.56, 2.65, 21.41], [-4.58, 0.01, 22.1], [-2.3, 0.95, 23.19], [-4.57, 5.29, 6.54], [-6.86, 6.61, 7.4], [-6.86, -3.96, 8.37], [-6.87, 6.61, 10.23], [-6.87, -3.97, 11.16], [-4.58, 5.29, 12.09], [-6.87, -3.97, 13.96], [-4.58, 5.29, 14.9], [-6.87, 6.61, 15.83], [-4.58, 5.29, 17.7], [-6.89, 6.62, 18.6], [-6.86, -3.95, 19.61], [-6.88, 6.6, 21.38], [-6.87, 3.96, 22.23], [-4.71, 5.29, 23.23], [-9.15, 5.29, 6.54], [-9.15, -5.29, 7.4], [-2.28, 3.97, 8.37], [-9.16, -5.29, 10.23], [-2.29, 3.97, 11.16], [-9.16, 5.29, 12.09], [-2.29, 3.97, 13.96], [-9.16, 5.29, 14.9], [-9.16, -5.29, 15.83], [-9.16, 5.29, 17.7], [-9.16, -5.25, 18.7], [-2.28, 3.95, 19.6], [-9.15, -5.24, 21.58], [-2.29, 11.88, 22.21], [-9.16, 5.25, 23.19], [-9.15, -2.64, 6.54], [-2.28, 6.61, 7.4], [-4.57, 7.94, 8.37], [-2.3, 6.61, 10.23], [-4.58, 7.93, 11.16], [-9.16, -2.64, 12.09], [-4.58, 7.93, 13.96], [-9.16, -2.64, 14.9], [-2.29, 6.61, 15.83], [-9.16, -2.64, 17.7], [-2.26, 6.58, 18.74], [-4.57, 7.9, 19.5], [-2.25, 6.57, 21.64], [-2.31, 3.79, 22.86], [-9.0, -2.58, 23.72], [-2.28, 9.25, 6.54], [-2.28, -1.32, 7.4], [-4.57, 0.01, 8.37], [-2.3, -1.33, 10.23], [-4.58, -0.0, 11.16], [-2.29, 9.25, 12.09], [-4.58, -0.0, 13.96], [-2.29, 9.25, 14.9], [-2.29, -1.32, 15.83], [-2.29, 9.25, 17.7], [-2.28, -1.33, 18.54], [-4.59, 0.01, 19.43], [-2.28, -1.34, 21.21], [-4.61, 7.91, 22.23], [-2.52, 9.35, 23.19], [-8.73, -2.48, 36.47], [-4.35, 1.32, 36.66], [-5.35, -1.56, 36.65], [-7.35, 0.74, 36.65], [-9.5, 1.49, 33.94], [-7.13, -1.09, 34.0], [-6.04, 2.05, 34.0], [-1.58, 6.15, 34.0], [-5.69, 0.16, 31.3], [-1.11, 4.13, 31.3], [-9.12, -0.5, 31.3], [-6.83, -3.14, 31.3], [-8.74, -2.48, 28.64], [-4.09, 1.51, 28.56], [-5.31, -1.77, 28.6], [-7.56, 0.8, 28.61], [-9.39, 1.34, 25.97], [-6.9, -0.98, 26.0], [-5.95, 1.99, 26.09], [-1.84, 6.3, 26.1], [-1.87, -1.16, 36.47], [-6.64, -5.29, 36.66], [-9.93, 3.72, 36.65], [-0.48, 2.06, 36.65], [-2.63, 2.81, 33.94], [-0.27, 0.23, 34.0], [-8.33, -4.56, 34.0], [-3.87, -0.46, 34.0], [-7.98, -6.45, 31.3], [-3.4, -2.48, 31.3], [-2.25, 0.82, 31.3], [-2.25, 10.07, 31.3], [-1.89, -1.14, 28.68], [-6.49, -5.17, 28.67], [-9.9, 3.4, 28.6], [-0.73, 2.12, 28.56], [-2.61, 3.07, 25.87], [-0.17, 0.24, 25.89], [-8.32, -4.84, 26.06], [-3.94, -0.38, 25.9], [-6.45, 4.13, 36.47], [-2.06, 7.93, 36.66], [-3.06, 5.05, 36.65], [-5.06, 7.35, 36.65], [-4.92, -3.8, 33.94], [-4.85, 5.52, 34.0], [-3.75, 8.66, 34.0], [-8.45, 4.83, 34.0], [-3.4, 6.77, 31.3], [-7.98, 2.8, 31.3], [-6.83, 6.11, 31.3], [-4.54, 3.46, 31.3], [-6.46, 4.08, 28.71], [-1.88, 8.13, 28.62], [-3.02, 4.79, 28.65], [-5.37, 7.46, 28.69], [-5.06, -3.89, 26.12], [-4.84, 5.66, 26.21], [-3.81, 8.58, 26.06], [-8.53, 4.74, 26.14]], "relaxed_positions_A": [[-4.57, -2.64, 6.54], [-6.86, -1.32, 7.4], [-9.15, 0.01, 8.37], [-6.87, -1.33, 10.23], [-9.16, 0.0, 11.16], [-4.58, -2.64, 12.09], [-9.16, 0.0, 13.96], [-4.58, -2.64, 14.9], [-6.87, -1.32, 15.83], [-4.58, -2.64, 17.7], [-6.92, -1.31, 18.66], [-9.19, 0.03, 19.62], [-6.94, -1.29, 21.5], [-6.8, -3.9, 22.48], [-4.48, -2.46, 23.07], [-6.86, 1.32, 6.54], [-9.15, 2.65, 7.4], [-11.44, 3.97, 8.37], [-9.16, 2.64, 10.23], [0.0, 0.0, 11.16], [-6.87, 1.32, 12.09], [0.0, 0.0, 13.96], [-6.87, 1.32, 14.9], [-9.16, 2.64, 15.83], [-6.87, 1.32, 17.7], [-9.16, 2.62, 18.62], [-9.15, -7.9, 19.49], [-9.16, 2.66, 21.44], [-9.21, 0.19, 22.87], [-6.69, 1.41, 23.18], [-2.28, 1.32, 6.54], [-4.57, 2.65, 7.4], [-6.86, 3.97, 8.37], [-4.59, 2.64, 10.23], [-6.87, 3.97, 11.16], [-2.29, 1.32, 12.09], [-6.87, 3.97, 13.96], [-2.29, 1.32, 14.9], [-4.58, 2.64, 15.83], [-2.29, 1.32, 17.7], [-4.55, 2.67, 18.61], [-6.87, 3.97, 19.5], [-4.55, 2.66, 21.42], [-4.59, 0.02, 22.1], [-2.31, 0.94, 23.18], [-4.57, 5.29, 6.54], [-6.86, 6.61, 7.4], [-6.86, -3.96, 8.37], [-6.87, 6.61, 10.23], [-6.87, -3.97, 11.16], [-4.58, 5.29, 12.09], [-6.87, -3.97, 13.96], [-4.58, 5.29, 14.9], [-6.87, 6.61, 15.83], [-4.58, 5.29, 17.7], [-6.89, 6.62, 18.59], [-6.87, -3.95, 19.62], [-6.9, 6.62, 21.38], [-6.88, 3.98, 22.21], [-4.76, 5.31, 23.26], [-9.15, 5.29, 6.54], [-9.15, -5.29, 7.4], [-2.28, 3.97, 8.37], [-9.16, -5.29, 10.23], [-2.29, 3.97, 11.16], [-9.16, 5.29, 12.09], [-2.29, 3.97, 13.96], [-9.16, 5.29, 14.9], [-9.16, -5.29, 15.83], [-9.16, 5.29, 17.7], [-9.17, -5.25, 18.69], [-2.28, 3.95, 19.59], [-9.17, -5.22, 21.6], [-2.3, 11.9, 22.19], [-9.17, 5.27, 23.19], [-9.15, -2.64, 6.54], [-2.28, 6.61, 7.4], [-4.57, 7.94, 8.37], [-2.3, 6.61, 10.23], [-4.58, 7.93, 11.16], [-9.16, -2.64, 12.09], [-4.58, 7.93, 13.96], [-9.16, -2.64, 14.9], [-2.29, 6.61, 15.83], [-9.16, -2.64, 17.7], [-2.26, 6.58, 18.75], [-4.57, 7.89, 19.52], [-2.24, 6.58, 21.73], [-2.32, 3.79, 22.93], [-8.92, -2.6, 23.84], [-2.28, 9.25, 6.54], [-2.28, -1.32, 7.4], [-4.57, 0.01, 8.37], [-2.3, -1.33, 10.23], [-4.58, 0.0, 11.16], [-2.29, 9.25, 12.09], [-4.58, 0.0, 13.96], [-2.29, 9.25, 14.9], [-2.29, -1.32, 15.83], [-2.29, 9.25, 17.7], [-2.28, -1.33, 18.53], [-4.6, 0.01, 19.43], [-2.3, -1.34, 21.21], [-4.62, 7.92, 22.24], [-2.57, 9.4, 23.21], [-8.78, -2.48, 36.58], [-4.4, 1.32, 36.77], [-5.4, -1.57, 36.76], [-7.4, 0.73, 36.76], [-9.55, 1.49, 34.05], [-7.18, -1.1, 34.11], [-6.09, 2.04, 34.11], [-1.63, 6.14, 34.11], [-5.73, 0.16, 31.41], [-1.16, 4.12, 31.41], [-9.17, -0.51, 31.41], [-6.88, -3.15, 31.41], [-8.74, -2.5, 28.69], [-4.08, 1.48, 28.66], [-5.29, -1.75, 28.7], [-7.62, 0.8, 28.63], [-9.36, 1.28, 25.87], [-6.78, -0.97, 26.04], [-5.86, 1.93, 26.13], [-1.85, 6.3, 26.21], [-1.91, -1.16, 36.58], [-6.69, -5.29, 36.77], [-9.97, 3.72, 36.76], [-0.53, 2.06, 36.76], [-2.68, 2.81, 34.05], [-0.31, 0.22, 34.11], [-8.38, -4.57, 34.11], [-3.92, -0.47, 34.11], [-8.02, -6.45, 31.41], [-3.45, -2.49, 31.41], [-2.3, 0.82, 31.41], [-2.3, 10.07, 31.41], [-1.89, -1.17, 28.78], [-6.5, -5.19, 28.77], [-9.92, 3.37, 28.66], [-0.78, 2.11, 28.63], [-2.59, 3.05, 25.86], [-0.17, 0.14, 25.93], [-8.31, -4.96, 26.1], [-3.81, -0.42, 25.95], [-6.49, 4.13, 36.58], [-2.11, 7.93, 36.77], [-3.11, 5.04, 36.76], [-5.11, 7.34, 36.76], [-4.97, -3.8, 34.05], [-4.89, 5.51, 34.11], [-3.8, 8.65, 34.11], [-8.5, 4.82, 34.11], [-3.45, 6.76, 31.41], [-8.02, 2.8, 31.41], [-6.88, 6.1, 31.41], [-4.59, 3.46, 31.41], [-6.47, 4.07, 28.78], [-1.88, 8.14, 28.68], [-3.02, 4.75, 28.73], [-5.42, 7.46, 28.79], [-5.03, -3.9, 26.22], [-4.81, 5.7, 26.28], [-3.81, 8.6, 26.08], [-8.55, 4.68, 26.17]], "largest_force_eV_per_A": 0.037}, "run_times": ["structure search with the learned potential PET-MAD and D3 (165 atoms): 143 s on 16 vCPUs (AMD EPYC).", "r²SCAN+rVV10 potentials and edges of a bulk crystal in our DFT code (3 atoms): 4 s on 16 vCPUs (AMD EPYC).", "HSE06 band edges of a bulk crystal in our DFT code (3 atoms): 6 s on 16 vCPUs (AMD EPYC).", "r²SCAN+rVV10 relaxation of a slab in our DFT code, 3 runs (60 to 165 atoms): 69 to 424 s each on 16 vCPUs (AMD EPYC, Intel Xeon).", "r²SCAN+rVV10 single point of a slab in our DFT code (165 atoms): 357 s on 60 vCPUs (Intel Xeon).", "r²SCAN+rVV10 single point of a slab in our DFT code, 2 runs (60 to 105 atoms): 161 to 205 s each on 16 vCPUs (Intel Xeon)."]}